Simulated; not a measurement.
{"series": "Thermal ALD from Ir(hfac)(CO)2 and N2H4", "what_changes": "the film or its face", "about": "These values are gathered from the members' own records, and the series may have further members that aren't given here. A pair of members is compared in the methods that have both. The methods disagree on it if two put it in opposite orders, each by more than any stated margin, and it's otherwise too close to tell if one is within that margin. Signs are counted likewise. A percentage is null where the mean size is within the margin. Agreement between methods doesn't show that they're right.", "quantities": [{"quantity": "the lowest temperature at which the film grows, limited or not, in K", "methods_and_checks": ["Our own mean-field simulations of thermal ALD on one face of the film, every 25 °C from 50 to 650 °C, with rate constants from plane-wave DFT: rev-vdW-DF2's structures and vibrations, and each functional's single points. Doses are 10 Pa of the precursor for 2 s and 100 Pa of each co-reactant for 10 s. optB88-vdW is close kin to rev-vdW-DF2, and RPBE has no dispersion, which can give a molecule a false barrier to landing. The model has only the film's own surface and buries free carbon only where a quantity says so, so it can miss the decomposition that ends a real window. It assumes that by-products never return, so that an uphill cycle can run, that a dose of Si or B limits itself, and that just one layer of a compound film can react in a cycle, and mixes freely. It also assumes that H and a co-reactant's own species don't crowd the precursor's, though in DFT's layers they do. Many windows rest on that, so a note gives rev-vdW-DF2's value with shared crowding where it differs. Each cycle has its own list of steps, whose choice can change a carbon-bearing precursor's growth hundreds of times, and decide whether there is any. A full layer can jam, since a step's products need their whole size in it, which can give a false lack of growth. Growth can be very sensitive to those sizes: making one residue 7% smaller cut one cycle's a hundredfold, and giving fragments that differ only in H their own sizes, in place of one, moved some onsets by over 200 K, in several functionals alike. Growth counts as the film's where it's near its composition, the precursor doesn't go on depositing with its residues, and no one foreign solid stays favoured, with over one atom a nm² of its foreign elements on the face, through all the doses (in unlimited growth, the precursor's) of the last cycle, or of most of the last ones where they swing. One usually is after some dose, so a real film may be impure. Growth doesn't count as self-limited where a longer dose of the precursor, or of a co-reactant with Al or Zn, was found to raise the deposit steeply, to several layers. All four functionals put every checked deposition from a halide, a carbonyl or RuO4 too far uphill, by about half of its enthalpy's mean size, so a lack of growth, or etching, may be false even where they agree. This model missed our pass mark against published processes (70% of each outcome right, and temperatures within 50 K, better than guessing their median and 75% in order). So did an earlier version, whose cases guided its changes. It ran at its own doses, on flat faces, and is fitted to no case, but wasn't built blind to any. Growth counted, self-limited or not, at any temperature that the paper tried, unless one foreign solid stayed favoured. The figures are rev-vdW-DF2's. Its new cases are too few for a pass. Of 6 processes that grew the metal, it grew it in 3, but all of those are just old cases with one more dose. In 6 that grew an oxide or a nitride, it grew no metal, but nothing else either. For 7 precursors, its temperatures of decomposition were a mean 219 K from the published ones (42% of the absolute temperature; +162 K with its sign), or 120 K (23%; +40 K) if their carbon can become graphite, against 85 K for guessing their median. Many of the published ones are only upper bounds, and one is disputed. On the old cases, which are no test of the changes, it grew the metal in 19 of the 24 that did (RPBE in 4, and rev-vdW-DF2 in 2 if every adsorbate crowds every other), and wrongly in 3 of the 11 that didn't. It was off by 78 K (16%; +58 K) in 18 lowest reported temperatures of growth, against 47 K for guessing, and by 267 K (50%; +255 K) in 8 of decomposition, or 126 K (24%; +37 K) with graphite, against 86 K. Temperatures outside 50 to 650 °C count as those ends, and without graphite 9 of the 15 precursors didn't decompose below 650 °C. Most of the processes that grew the metal burn the ligands of Ru, Rh or Ir, and none confirms the model's growth from a chloride, or of a silicide or an aluminide. The model also missed our pass mark on published processes for Co, Cu, Ni, Pt, W and four nitrides, with no silicide or aluminide among them. They were listed beforehand, but the model was then changed after runs on closely related cycles, and a few weren't calculated. In rev-vdW-DF2 it grew the metal in 13 of 15 that did (7 if every adsorbate crowds every other, and 4 in RPBE), though two of those were only a Cu precursor's own decomposition. The count stayed at 13 until more of nitrogen's steps were added, which made it 14, but that came after these results had been seen, so the gain is no test. It grew the metal in just 2 of 12 more that had been set aside as poorer tests. It grew a conducting nitride in 2 of 10 that did, and only from 450 °C. Of 28 that gave an oxide, another nitride or nothing, it wrongly grew the conductor in 11 (4 with that crowding), and nothing in 14. With O₂ or O₃ as the only co-reactant, all 12 processes of Co, Cu, Ni and W really gave oxides, but it gave the metal in 7. It was off by a mean 122 K (23% of the absolute temperature; +89 K with its sign) in 11 lowest reported temperatures of growth, most of all on the nitrides, against 79 K for guessing their median. In 11 temperatures of decomposition, many only bounds and none on Cu or Ni, it was off by 264 K (51%; +264 K), or 135 K (26%; +84 K) with graphite, against 66 K. Those figures count as 650 °C the 2 that didn't grow below that, and the 7 that didn't decompose (1 with graphite)."], "members": [{"member": "Ir(100)", "note": "With shared crowding, 723 K. The cycles already deposit from 573 K in optB88-vdW (solid C) and 573 K in RPBE (solid C), and only the favouring of that solid keeps this from counting. How much of it would form wasn't calculated. At 375 °C rev-vdW-DF2 favours solid C after Ir(hfac)(CO)2, by 0.72 eV an atom. The model keeps such atoms on top, for another dose to remove, so a real film may be less pure, or that solid. The precursor's carbon has no sink in the model's main runs, so any that stays shuts the face, and limits the growth by assumption. A lack of deposition by the precursor alone, or a window's upper end, is therefore no sign that it's stable. In the other limit, if its carbon can also become graphite with no barrier, which may be too easy, the precursor alone still stops up to 650 °C in rev-vdW-DF2. Other residues, or fragments that don't reach bare C, can still shut the face, so that is no sign of stability either. At 300 °C in optB88-vdW; 300 to 350 °C in RPBE the cycles don't settle, but swing, and their mean is given. Such swings need the model's uniform layer, and may not be real.", "rev-vdW-DF2": 598.0, "r²SCAN+rVV10": 623.0, "optB88-vdW": 598.0, "RPBE": 623.0}, {"member": "Ir(111)", "note": "None up to 923 K in RPBE. With shared crowding, 773 K. The cycles already deposit from 473 K in rev-vdW-DF2 (solid C), 473 K in r²SCAN+rVV10 (solid C) and 473 K in optB88-vdW (solid C), and only the favouring of that solid keeps this from counting. How much of it would form wasn't calculated. At 350 °C rev-vdW-DF2 favours solid C after Ir(hfac)(CO)2, by 0.79 eV an atom. The model keeps such atoms on top, for another dose to remove, so a real film may be less pure, or that solid. The precursor's carbon has no sink in the model's main runs, so any that stays shuts the face, and limits the growth by assumption. A lack of deposition by the precursor alone, or a window's upper end, is therefore no sign that it's stable. In the other limit, if its carbon can also become graphite with no barrier, which may be too easy, the precursor alone still stops up to 650 °C in rev-vdW-DF2. Other residues, or fragments that don't reach bare C, can still shut the face, so that is no sign of stability either. Near or below the simulated amounts of NH*, DFT's layers rebuild the face or react, so their saturation is unsure, and a real face may go on reacting.", "rev-vdW-DF2": 573.0, "r²SCAN+rVV10": 623.0, "optB88-vdW": 573.0}, {"member": "Ir(211)", "note": "With shared crowding, 648 K. The cycles already deposit from 448 K in rev-vdW-DF2 (solid C), 473 K in r²SCAN+rVV10 (solid C), 423 K in optB88-vdW (solid C) and 423 K in RPBE (solid C), and only the favouring of that solid keeps this from counting. How much of it would form wasn't calculated. At 375 °C rev-vdW-DF2 favours solid C after Ir(hfac)(CO)2, by 0.81 eV an atom. The model keeps such atoms on top, for another dose to remove, so a real film may be less pure, or that solid. In the model all sites are alike, and each fragment and top has the best place that was found, so on this face every site can act as the step's edge, and the terraces have no paths of their own. As the precursor lands, a ligand already lets go of much of its hold on the metal, so its binding includes that, and its first barriers aren't those of the whole molecule. Whether a search finds such a form is partly chance, and can make similar precursors' binding differ by over 2 eV. The precursor's carbon has no sink in the model's main runs, so any that stays shuts the face, and limits the growth by assumption. A lack of deposition by the precursor alone, or a window's upper end, is therefore no sign that it's stable. In the other limit, if its carbon can also become graphite with no barrier, which may be too easy, the precursor alone still stops up to 650 °C in rev-vdW-DF2. Other residues, or fragments that don't reach bare C, can still shut the face, so that is no sign of stability either.", "rev-vdW-DF2": 598.0, "r²SCAN+rVV10": 648.0, "optB88-vdW": 598.0, "RPBE": 498.0}], "agreement": {"margin": 25.0, "all methods but RPBE": {"on_each_member's_sign": {"agree": 3, "disagree": 0}, "on_each_pair's_order": {"agree": 0, "disagree": 0, "too_close_to_tell": 3}}, "all methods": {"on_each_member's_sign": {"agree": 3, "disagree": 0}, "on_each_pair's_order": {"agree": 0, "disagree": 0, "too_close_to_tell": 3}}, "r²SCAN+rVV10 against rev-vdW-DF2": {"on_each_member's_sign": {"agree": 3, "disagree": 0}, "on_each_pair's_order": {"agree": 0, "disagree": 0, "too_close_to_tell": 3}, "mean_difference": 41.7, "mean_absolute_difference_as_percent_of_the_mean_size": 7.1, "mean_absolute_difference_in_changes_between_members_as_percent_of_their_mean_size": null}, "optB88-vdW against rev-vdW-DF2": {"on_each_member's_sign": {"agree": 3, "disagree": 0}, "on_each_pair's_order": {"agree": 0, "disagree": 0, "too_close_to_tell": 3}, "mean_difference": 0.0, "mean_absolute_difference_as_percent_of_the_mean_size": 0.0, "mean_absolute_difference_in_changes_between_members_as_percent_of_their_mean_size": null}, "RPBE against rev-vdW-DF2": {"on_each_member's_sign": {"agree": 2, "disagree": 0}, "on_each_pair's_order": {"agree": 0, "disagree": 0, "too_close_to_tell": 1}, "mean_difference": -37.5, "mean_absolute_difference_as_percent_of_the_mean_size": 10.5, "mean_absolute_difference_in_changes_between_members_as_percent_of_their_mean_size": null}}}, {"quantity": "the lowest temperature at which one dose of the precursor by itself leaves a C atom a nm² in broken ligands, in K", "methods_and_checks": ["Our own mean-field simulations of thermal ALD on one face of the film, every 25 °C from 50 to 650 °C, with rate constants from plane-wave DFT: rev-vdW-DF2's structures and vibrations, and each functional's single points. Doses are 10 Pa of the precursor for 2 s and 100 Pa of each co-reactant for 10 s. optB88-vdW is close kin to rev-vdW-DF2, and RPBE has no dispersion, which can give a molecule a false barrier to landing. The model has only the film's own surface and buries free carbon only where a quantity says so, so it can miss the decomposition that ends a real window. It assumes that by-products never return, so that an uphill cycle can run, that a dose of Si or B limits itself, and that just one layer of a compound film can react in a cycle, and mixes freely. It also assumes that H and a co-reactant's own species don't crowd the precursor's, though in DFT's layers they do. Many windows rest on that, so a note gives rev-vdW-DF2's value with shared crowding where it differs. Each cycle has its own list of steps, whose choice can change a carbon-bearing precursor's growth hundreds of times, and decide whether there is any. A full layer can jam, since a step's products need their whole size in it, which can give a false lack of growth. Growth can be very sensitive to those sizes: making one residue 7% smaller cut one cycle's a hundredfold, and giving fragments that differ only in H their own sizes, in place of one, moved some onsets by over 200 K, in several functionals alike. Growth counts as the film's where it's near its composition, the precursor doesn't go on depositing with its residues, and no one foreign solid stays favoured, with over one atom a nm² of its foreign elements on the face, through all the doses (in unlimited growth, the precursor's) of the last cycle, or of most of the last ones where they swing. One usually is after some dose, so a real film may be impure. Growth doesn't count as self-limited where a longer dose of the precursor, or of a co-reactant with Al or Zn, was found to raise the deposit steeply, to several layers. All four functionals put every checked deposition from a halide, a carbonyl or RuO4 too far uphill, by about half of its enthalpy's mean size, so a lack of growth, or etching, may be false even where they agree. This model missed our pass mark against published processes (70% of each outcome right, and temperatures within 50 K, better than guessing their median and 75% in order). So did an earlier version, whose cases guided its changes. It ran at its own doses, on flat faces, and is fitted to no case, but wasn't built blind to any. Growth counted, self-limited or not, at any temperature that the paper tried, unless one foreign solid stayed favoured. The figures are rev-vdW-DF2's. Its new cases are too few for a pass. Of 6 processes that grew the metal, it grew it in 3, but all of those are just old cases with one more dose. In 6 that grew an oxide or a nitride, it grew no metal, but nothing else either. For 7 precursors, its temperatures of decomposition were a mean 219 K from the published ones (42% of the absolute temperature; +162 K with its sign), or 120 K (23%; +40 K) if their carbon can become graphite, against 85 K for guessing their median. Many of the published ones are only upper bounds, and one is disputed. On the old cases, which are no test of the changes, it grew the metal in 19 of the 24 that did (RPBE in 4, and rev-vdW-DF2 in 2 if every adsorbate crowds every other), and wrongly in 3 of the 11 that didn't. It was off by 78 K (16%; +58 K) in 18 lowest reported temperatures of growth, against 47 K for guessing, and by 267 K (50%; +255 K) in 8 of decomposition, or 126 K (24%; +37 K) with graphite, against 86 K. Temperatures outside 50 to 650 °C count as those ends, and without graphite 9 of the 15 precursors didn't decompose below 650 °C. Most of the processes that grew the metal burn the ligands of Ru, Rh or Ir, and none confirms the model's growth from a chloride, or of a silicide or an aluminide. The model also missed our pass mark on published processes for Co, Cu, Ni, Pt, W and four nitrides, with no silicide or aluminide among them. They were listed beforehand, but the model was then changed after runs on closely related cycles, and a few weren't calculated. In rev-vdW-DF2 it grew the metal in 13 of 15 that did (7 if every adsorbate crowds every other, and 4 in RPBE), though two of those were only a Cu precursor's own decomposition. The count stayed at 13 until more of nitrogen's steps were added, which made it 14, but that came after these results had been seen, so the gain is no test. It grew the metal in just 2 of 12 more that had been set aside as poorer tests. It grew a conducting nitride in 2 of 10 that did, and only from 450 °C. Of 28 that gave an oxide, another nitride or nothing, it wrongly grew the conductor in 11 (4 with that crowding), and nothing in 14. With O₂ or O₃ as the only co-reactant, all 12 processes of Co, Cu, Ni and W really gave oxides, but it gave the metal in 7. It was off by a mean 122 K (23% of the absolute temperature; +89 K with its sign) in 11 lowest reported temperatures of growth, most of all on the nitrides, against 79 K for guessing their median. In 11 temperatures of decomposition, many only bounds and none on Cu or Ni, it was off by 264 K (51%; +264 K), or 135 K (26%; +84 K) with graphite, against 66 K. Those figures count as 650 °C the 2 that didn't grow below that, and the 7 that didn't decompose (1 with graphite)."], "members": [{"member": "Ir(100)", "note": "Perhaps lower in rev-vdW-DF2, r²SCAN+rVV10, optB88-vdW and RPBE. The precursor's carbon has no sink in the model's main runs, so any that stays shuts the face, and limits the growth by assumption. A lack of deposition by the precursor alone, or a window's upper end, is therefore no sign that it's stable. In the other limit, if its carbon can also become graphite with no barrier, which may be too easy, the precursor alone still stops up to 650 °C in rev-vdW-DF2. Other residues, or fragments that don't reach bare C, can still shut the face, so that is no sign of stability either.", "rev-vdW-DF2": 323.0, "r²SCAN+rVV10": 323.0, "optB88-vdW": 323.0, "RPBE": 323.0}, {"member": "Ir(111)", "note": "None up to 923 K in RPBE. Perhaps lower in rev-vdW-DF2, r²SCAN+rVV10 and optB88-vdW. The precursor's carbon has no sink in the model's main runs, so any that stays shuts the face, and limits the growth by assumption. A lack of deposition by the precursor alone, or a window's upper end, is therefore no sign that it's stable. In the other limit, if its carbon can also become graphite with no barrier, which may be too easy, the precursor alone still stops up to 650 °C in rev-vdW-DF2. Other residues, or fragments that don't reach bare C, can still shut the face, so that is no sign of stability either.", "rev-vdW-DF2": 323.0, "r²SCAN+rVV10": 323.0, "optB88-vdW": 323.0}, {"member": "Ir(211)", "note": "Perhaps lower in rev-vdW-DF2, r²SCAN+rVV10, optB88-vdW and RPBE. In the model all sites are alike, and each fragment and top has the best place that was found, so on this face every site can act as the step's edge, and the terraces have no paths of their own. As the precursor lands, a ligand already lets go of much of its hold on the metal, so its binding includes that, and its first barriers aren't those of the whole molecule. Whether a search finds such a form is partly chance, and can make similar precursors' binding differ by over 2 eV. The precursor's carbon has no sink in the model's main runs, so any that stays shuts the face, and limits the growth by assumption. A lack of deposition by the precursor alone, or a window's upper end, is therefore no sign that it's stable. In the other limit, if its carbon can also become graphite with no barrier, which may be too easy, the precursor alone still stops up to 650 °C in rev-vdW-DF2. Other residues, or fragments that don't reach bare C, can still shut the face, so that is no sign of stability either.", "rev-vdW-DF2": 323.0, "r²SCAN+rVV10": 323.0, "optB88-vdW": 323.0, "RPBE": 323.0}], "agreement": {"margin": 25.0, "all methods but RPBE": {"on_each_member's_sign": {"agree": 3, "disagree": 0}, "on_each_pair's_order": {"agree": 0, "disagree": 0, "too_close_to_tell": 3}}, "all methods": {"on_each_member's_sign": {"agree": 3, "disagree": 0}, "on_each_pair's_order": {"agree": 0, "disagree": 0, "too_close_to_tell": 3}}, "r²SCAN+rVV10 against rev-vdW-DF2": {"on_each_member's_sign": {"agree": 3, "disagree": 0}, "on_each_pair's_order": {"agree": 0, "disagree": 0, "too_close_to_tell": 3}, "mean_difference": 0.0, "mean_absolute_difference_as_percent_of_the_mean_size": 0.0, "mean_absolute_difference_in_changes_between_members_as_percent_of_their_mean_size": null}, "optB88-vdW against rev-vdW-DF2": {"on_each_member's_sign": {"agree": 3, "disagree": 0}, "on_each_pair's_order": {"agree": 0, "disagree": 0, "too_close_to_tell": 3}, "mean_difference": 0.0, "mean_absolute_difference_as_percent_of_the_mean_size": 0.0, "mean_absolute_difference_in_changes_between_members_as_percent_of_their_mean_size": null}, "RPBE against rev-vdW-DF2": {"on_each_member's_sign": {"agree": 2, "disagree": 0}, "on_each_pair's_order": {"agree": 0, "disagree": 0, "too_close_to_tell": 1}, "mean_difference": 0.0, "mean_absolute_difference_as_percent_of_the_mean_size": 0.0, "mean_absolute_difference_in_changes_between_members_as_percent_of_their_mean_size": null}}}, {"quantity": "the width of the film's window of self-limited growth up to 400 °C, in K (25 for each temperature in it)", "methods_and_checks": ["Our own mean-field simulations of thermal ALD on one face of the film, every 25 °C from 50 to 650 °C, with rate constants from plane-wave DFT: rev-vdW-DF2's structures and vibrations, and each functional's single points. Doses are 10 Pa of the precursor for 2 s and 100 Pa of each co-reactant for 10 s. optB88-vdW is close kin to rev-vdW-DF2, and RPBE has no dispersion, which can give a molecule a false barrier to landing. The model has only the film's own surface and buries free carbon only where a quantity says so, so it can miss the decomposition that ends a real window. It assumes that by-products never return, so that an uphill cycle can run, that a dose of Si or B limits itself, and that just one layer of a compound film can react in a cycle, and mixes freely. It also assumes that H and a co-reactant's own species don't crowd the precursor's, though in DFT's layers they do. Many windows rest on that, so a note gives rev-vdW-DF2's value with shared crowding where it differs. Each cycle has its own list of steps, whose choice can change a carbon-bearing precursor's growth hundreds of times, and decide whether there is any. A full layer can jam, since a step's products need their whole size in it, which can give a false lack of growth. Growth can be very sensitive to those sizes: making one residue 7% smaller cut one cycle's a hundredfold, and giving fragments that differ only in H their own sizes, in place of one, moved some onsets by over 200 K, in several functionals alike. Growth counts as the film's where it's near its composition, the precursor doesn't go on depositing with its residues, and no one foreign solid stays favoured, with over one atom a nm² of its foreign elements on the face, through all the doses (in unlimited growth, the precursor's) of the last cycle, or of most of the last ones where they swing. One usually is after some dose, so a real film may be impure. Growth doesn't count as self-limited where a longer dose of the precursor, or of a co-reactant with Al or Zn, was found to raise the deposit steeply, to several layers. All four functionals put every checked deposition from a halide, a carbonyl or RuO4 too far uphill, by about half of its enthalpy's mean size, so a lack of growth, or etching, may be false even where they agree. This model missed our pass mark against published processes (70% of each outcome right, and temperatures within 50 K, better than guessing their median and 75% in order). So did an earlier version, whose cases guided its changes. It ran at its own doses, on flat faces, and is fitted to no case, but wasn't built blind to any. Growth counted, self-limited or not, at any temperature that the paper tried, unless one foreign solid stayed favoured. The figures are rev-vdW-DF2's. Its new cases are too few for a pass. Of 6 processes that grew the metal, it grew it in 3, but all of those are just old cases with one more dose. In 6 that grew an oxide or a nitride, it grew no metal, but nothing else either. For 7 precursors, its temperatures of decomposition were a mean 219 K from the published ones (42% of the absolute temperature; +162 K with its sign), or 120 K (23%; +40 K) if their carbon can become graphite, against 85 K for guessing their median. Many of the published ones are only upper bounds, and one is disputed. On the old cases, which are no test of the changes, it grew the metal in 19 of the 24 that did (RPBE in 4, and rev-vdW-DF2 in 2 if every adsorbate crowds every other), and wrongly in 3 of the 11 that didn't. It was off by 78 K (16%; +58 K) in 18 lowest reported temperatures of growth, against 47 K for guessing, and by 267 K (50%; +255 K) in 8 of decomposition, or 126 K (24%; +37 K) with graphite, against 86 K. Temperatures outside 50 to 650 °C count as those ends, and without graphite 9 of the 15 precursors didn't decompose below 650 °C. Most of the processes that grew the metal burn the ligands of Ru, Rh or Ir, and none confirms the model's growth from a chloride, or of a silicide or an aluminide. The model also missed our pass mark on published processes for Co, Cu, Ni, Pt, W and four nitrides, with no silicide or aluminide among them. They were listed beforehand, but the model was then changed after runs on closely related cycles, and a few weren't calculated. In rev-vdW-DF2 it grew the metal in 13 of 15 that did (7 if every adsorbate crowds every other, and 4 in RPBE), though two of those were only a Cu precursor's own decomposition. The count stayed at 13 until more of nitrogen's steps were added, which made it 14, but that came after these results had been seen, so the gain is no test. It grew the metal in just 2 of 12 more that had been set aside as poorer tests. It grew a conducting nitride in 2 of 10 that did, and only from 450 °C. Of 28 that gave an oxide, another nitride or nothing, it wrongly grew the conductor in 11 (4 with that crowding), and nothing in 14. With O₂ or O₃ as the only co-reactant, all 12 processes of Co, Cu, Ni and W really gave oxides, but it gave the metal in 7. It was off by a mean 122 K (23% of the absolute temperature; +89 K with its sign) in 11 lowest reported temperatures of growth, most of all on the nitrides, against 79 K for guessing their median. In 11 temperatures of decomposition, many only bounds and none on Cu or Ni, it was off by 264 K (51%; +264 K), or 135 K (26%; +84 K) with graphite, against 66 K. Those figures count as 650 °C the 2 that didn't grow below that, and the 7 that didn't decompose (1 with graphite)."], "members": [{"member": "Ir(100)", "note": "With shared crowding, 0 K. At 375 °C rev-vdW-DF2 favours solid C after Ir(hfac)(CO)2, by 0.72 eV an atom. The model keeps such atoms on top, for another dose to remove, so a real film may be less pure, or that solid. The precursor's carbon has no sink in the model's main runs, so any that stays shuts the face, and limits the growth by assumption. A lack of deposition by the precursor alone, or a window's upper end, is therefore no sign that it's stable. In the other limit, if its carbon can also become graphite with no barrier, which may be too easy, the precursor alone still stops up to 650 °C in rev-vdW-DF2. Other residues, or fragments that don't reach bare C, can still shut the face, so that is no sign of stability either. At 300 °C in optB88-vdW; 300 to 350 °C in RPBE the cycles don't settle, but swing, and their mean is given. Such swings need the model's uniform layer, and may not be real.", "rev-vdW-DF2": 100.0, "r²SCAN+rVV10": 75.0, "optB88-vdW": 100.0, "RPBE": 75.0}, {"member": "Ir(111)", "note": "With shared crowding, 0 K. At 350 °C rev-vdW-DF2 favours solid C after Ir(hfac)(CO)2, by 0.79 eV an atom. The model keeps such atoms on top, for another dose to remove, so a real film may be less pure, or that solid. The precursor's carbon has no sink in the model's main runs, so any that stays shuts the face, and limits the growth by assumption. A lack of deposition by the precursor alone, or a window's upper end, is therefore no sign that it's stable. In the other limit, if its carbon can also become graphite with no barrier, which may be too easy, the precursor alone still stops up to 650 °C in rev-vdW-DF2. Other residues, or fragments that don't reach bare C, can still shut the face, so that is no sign of stability either. Near or below the simulated amounts of NH*, DFT's layers rebuild the face or react, so their saturation is unsure, and a real face may go on reacting.", "rev-vdW-DF2": 125.0, "r²SCAN+rVV10": 75.0, "optB88-vdW": 125.0, "RPBE": 0.0}, {"member": "Ir(211)", "note": "With shared crowding, 50 K. At 375 °C rev-vdW-DF2 favours solid C after Ir(hfac)(CO)2, by 0.81 eV an atom. The model keeps such atoms on top, for another dose to remove, so a real film may be less pure, or that solid. In the model all sites are alike, and each fragment and top has the best place that was found, so on this face every site can act as the step's edge, and the terraces have no paths of their own. As the precursor lands, a ligand already lets go of much of its hold on the metal, so its binding includes that, and its first barriers aren't those of the whole molecule. Whether a search finds such a form is partly chance, and can make similar precursors' binding differ by over 2 eV. The precursor's carbon has no sink in the model's main runs, so any that stays shuts the face, and limits the growth by assumption. A lack of deposition by the precursor alone, or a window's upper end, is therefore no sign that it's stable. In the other limit, if its carbon can also become graphite with no barrier, which may be too easy, the precursor alone still stops up to 650 °C in rev-vdW-DF2. Other residues, or fragments that don't reach bare C, can still shut the face, so that is no sign of stability either.", "rev-vdW-DF2": 100.0, "r²SCAN+rVV10": 50.0, "optB88-vdW": 100.0, "RPBE": 200.0}], "agreement": {"margin": 25.0, "all methods but RPBE": {"on_each_member's_sign": {"agree": 3, "disagree": 0}, "on_each_pair's_order": {"agree": 0, "disagree": 0, "too_close_to_tell": 3}}, "all methods": {"on_each_member's_sign": {"agree": 2, "disagree": 0, "too_close_to_tell": 1}, "on_each_pair's_order": {"agree": 0, "disagree": 0, "too_close_to_tell": 3}}, "r²SCAN+rVV10 against rev-vdW-DF2": {"on_each_member's_sign": {"agree": 3, "disagree": 0}, "on_each_pair's_order": {"agree": 0, "disagree": 0, "too_close_to_tell": 3}, "mean_difference": -41.7, "mean_absolute_difference_as_percent_of_the_mean_size": 38.5, "mean_absolute_difference_in_changes_between_members_as_percent_of_their_mean_size": null}, "optB88-vdW against rev-vdW-DF2": {"on_each_member's_sign": {"agree": 3, "disagree": 0}, "on_each_pair's_order": {"agree": 0, "disagree": 0, "too_close_to_tell": 3}, "mean_difference": 0.0, "mean_absolute_difference_as_percent_of_the_mean_size": 0.0, "mean_absolute_difference_in_changes_between_members_as_percent_of_their_mean_size": null}, "RPBE against rev-vdW-DF2": {"on_each_member's_sign": {"agree": 2, "disagree": 0, "too_close_to_tell": 1}, "on_each_pair's_order": {"agree": 0, "disagree": 0, "too_close_to_tell": 3}, "mean_difference": -16.7, "mean_absolute_difference_as_percent_of_the_mean_size": 76.9, "mean_absolute_difference_in_changes_between_members_as_percent_of_their_mean_size": null}}}]}